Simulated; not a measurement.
{"material": "F-43m CdSe(110) on P-3m1 SrMg₂Bi₂(0001)", "family": "junctions of semiconductors and insulators", "design": {"substrate": "SrMg2Bi2", "film": "CdSe F-43m", "fit": 1}, "method": "One abrupt interface between two stoichiometric slabs in vacuum, at 0 K, with the film strained to the substrate. Indices are on the axes of each space group's standard setting. Each crystal was relaxed beforehand in r²SCAN+rVV10 in VASP. The learned potential PET-MAD ranked its faces and endings, and with D3 chose the arrangement, and but for magnetic metals and some other magnets set the film's thinning and inner displacements and each slab's far face, which DFT holds as they are. r²SCAN+rVV10 in our DFT code (PAW, 480 eV, dipole correction) relaxed up to 6 Å on each side of the interface, and the same atoms of each slab alone, for up to three pairs of endings. The values are those of the pair with the highest work of separation less the cost of its two cuts, which is the potential's less what the bare slabs gain in DFT. Band edges are those of the unstrained bulk crystals in HSE06, plus any spin–orbit shift, lined up by the atoms' potentials in each slab's middle, and followed to the interface along any field there. The spin–orbit shifts of SrMg₂Bi₂ are HSE06's own, on that build. They're how far the whole zone's edges move, against the mean potential, when the coupling is turned on. The spin–orbit shifts of CdSe are from r²SCAN in VASP.", "check_against_measurements": {"summary": "The valence offsets were compared with published measurements on 103 pairs, whatever face was measured, and the conduction offsets on 40, many of them derived from measured gaps. They were 0.91 and 0.93 eV off (root mean square). Half of the valence offsets were within 0.38 eV, but 19 missed by over 1 eV, and the worst by 3.9 eV. Sorted afterwards, those with a face that is said to be made neutral by a partly filled plane, or with a warning of a field, did no better than predicting no change, and those with a gap of over 6 eV were about 1.2 eV off. The work and the dipole are unchecked. About a fifth of the library was added after this comparison: most of its magnets, ordered alloys and semimetals, every crystal of over 24 atoms, and those with Pr, Nd or a noble gas.", "properties": {"valence offset": {"bar": "missed, with a mean error in a change of 0.92 eV, against a bar of 0.35 and 1.76 for predicting no change", "least_change_taken_as_resolved": "0.95 eV"}, "conduction offset": {"bar": "missed, with a mean error in a change of 0.70 eV, against a bar of 0.35 and 1.42 for predicting no change", "least_change_taken_as_resolved": "0.95 eV"}}}, "known_limit": "Our DFT code often warns that a k-mesh, which is shifted off Γ, lacks the crystal's symmetry. For 107 bulk crystals with that warning, the HSE06 gaps were within 0.1 eV of VASP's. Its effect on the slabs is untested.", "warnings": ["Nothing tests how far the two crystals would react in time, or whether this interface could be grown. Other faces, endings or oxygen contents can give very different values."], "caution": "Some of these results are doubtful; see the notes after them.", "substrate": {"formula": "SrMg2Bi2", "space_group": "P-3m1", "lattice_lengths_A": [4.796, 4.796, 7.939], "face": "(0001)", "cells_in_the_ending": 1, "outer_planes_before_relaxing": "Mg, Bi at 1.0 Å, Sr at 3.0 Å", "on_the_relaxed_bare_face": "each element's outermost atom lies at a depth of 0.0 Å for Mg, 0.6 Å for Bi and 2.7 Å for Sr", "hse06_gap_eV": 0.48, "r2scan_rvv10_gap_without_spin_orbit_coupling_eV": 1.14, "spin_orbit_coupling_included": true, "bare_ionisation_energy_eV": 3.39, "bare_electron_affinity_eV": 2.91}, "film": {"formula": "CdSe", "space_group": "F-43m", "lattice_lengths_A": [6.111, 6.111, 6.111], "face": "(110)", "cells_in_the_ending": 1, "outer_planes_before_relaxing": "CdSe, CdSe at 2.2 Å", "on_the_relaxed_bare_face": "each element's outermost atom lies at a depth of 0.0 Å for Se and 0.8 Å for Cd", "note": "The lattice lengths are the unstrained crystal's, and the bare levels the strained film's.", "hse06_gap_eV": 1.39, "r2scan_rvv10_gap_without_spin_orbit_coupling_eV": 1.01, "spin_orbit_coupling_included": true, "bare_ionisation_energy_eV": 6.14, "bare_electron_affinity_eV": 4.75}, "fit": "4 cells of CdSe(110) on 5 of SrMg₂Bi₂(0001), with [1-10] along [1-100], in 99.6 Å² and 163 atoms; the film is strained by −1.9% and −3.9% in the plane and +2.8% along its normal", "values": {"valence_offset_eV": -1.46, "conduction_offset_eV": -0.56, "work_of_separation_J_per_m2": 0.7, "shortest_distance_across_A": 2.52, "interface_dipole_eV": 1.28, "alignment": "a broken gap (type III), with the lower conduction edge in CdSe and the higher valence edge in SrMg₂Bi₂"}, "standard_errors": {}, "definitions": {"valence_offset_eV": "The film's valence edge less the substrate's.", "conduction_offset_eV": "The film's conduction edge less the substrate's.", "work_of_separation_J_per_m2": "The energy to part the interface into two relaxed slabs, with the film still strained.", "shortest_distance_across_A": "The shortest distance between an atom of the substrate and one of the film.", "interface_dipole_eV": "How far joining raises the film's levels against the substrate's, from where a common vacuum level puts them."}, "search": ["the learned potential PET-MAD, with D3's dispersion, relaxed 32 placings, and has a work of separation of 0.77 J/m² for this one", "SrMg₂Bi₂ ends, before relaxing and in one cell of its face, in Mg, Bi at 1.0 Å, Sr at 3.0 Å", "CdSe ends, before relaxing and in one cell of its face, in CdSe, CdSe at 2.2 Å"], "other_endings": [], "bonding": "shortest distance across 2.52 Å (Se–Mg, the film's atom first); contacts within 1.17 times their covalent radii and 0.7 Å of both atoms' shortest: Se–Mg 4.0 per nm² at 2.52–2.65 Å, Cd–Bi 4.0 per nm² at 2.95–3.19 Å, Cd–Mg 1.0 per nm² at 3.05 Å", "structure": {"cell_A": [[0.0, 8.307, 0.0], [-11.99, -4.153, 0.0], [0.0, 0.0, 60.48]], "symbols": "Mg Bi Sr Bi Mg Mg Bi Sr Bi Mg Mg Bi Sr Bi Mg Mg Bi Sr Bi Mg Mg Bi Sr Bi Mg Mg Bi Sr Bi Mg Mg Bi Sr Bi Mg Mg Bi Sr Bi Mg Mg Bi Sr Bi Mg Mg Bi Sr Bi Mg Mg Bi Sr Bi Mg Mg Bi Sr Bi Mg Mg Bi Sr Bi Mg Mg Bi Sr Bi Mg Mg Bi Sr Bi Mg Cd Se Cd Se Cd Se Cd Se Cd Se Cd Se Cd Se Cd Se Cd Se Cd Se Cd Se Cd Se Cd Se Cd Se Cd Se Cd Se Cd Se Cd Se Cd Se Cd Se Cd Se Cd Se Cd Se Cd Se Cd Se Cd Se Cd Se Cd Se Cd Se Cd Se Cd Se Cd Se Cd Se Cd Se Cd Se Cd Se Cd Se Cd Se Cd Se Cd Se Cd Se Cd Se Cd Se Cd Se", "substrate_atoms": 75, "positions_from_the_learned_potential_A": [[-7.2, 1.39, 7.16], [-9.59, 2.77, 7.73], [-9.59, 0.0, 9.86], [-7.19, 1.38, 11.89], [-9.59, 2.77, 12.85], [-7.19, 1.38, 14.84], [-9.59, 2.77, 15.8], [-9.59, 0.0, 17.81], [-7.19, 1.38, 19.83], [-9.59, 2.77, 20.79], [-7.19, 1.38, 22.78], [-9.59, 2.77, 23.74], [-9.62, 0.06, 25.74], [-7.2, 1.43, 28.05], [-9.72, 2.93, 28.73], [-2.4, 1.39, 7.16], [-4.8, 2.77, 7.73], [-4.79, 0.0, 9.86], [-2.4, 1.38, 11.89], [-4.8, 2.77, 12.85], [-2.4, 1.38, 14.84], [-4.8, 2.77, 15.8], [-4.8, 0.0, 17.81], [-2.4, 1.38, 19.83], [-4.8, 2.77, 20.79], [-2.4, 1.38, 22.78], [-4.8, 2.77, 23.74], [-4.77, 0.01, 25.82], [-2.12, 1.37, 28.04], [-4.52, 2.78, 28.74], [-4.8, 5.54, 7.16], [-7.19, -1.38, 7.73], [-7.19, 4.16, 9.86], [-4.8, 5.54, 11.89], [-7.19, -1.38, 12.85], [-4.8, 5.54, 14.84], [-7.19, -1.38, 15.8], [-7.19, 4.15, 17.81], [-4.8, 5.54, 19.83], [-7.19, -1.38, 20.79], [-4.8, 5.54, 22.78], [-7.19, -1.38, 23.74], [-7.18, 4.09, 25.7], [-4.95, 5.49, 27.74], [-7.38, -1.4, 28.35], [-9.59, -2.77, 7.16], [-0.0, 2.77, 7.73], [-11.99, -4.15, 9.86], [-9.59, -2.77, 11.89], [-0.0, 2.77, 12.85], [-9.59, -2.77, 14.84], [-0.0, 2.77, 15.8], [0.0, 0.0, 17.81], [-9.59, -2.77, 19.83], [-0.0, 2.77, 20.79], [-9.59, -2.77, 22.78], [-0.0, 2.77, 23.74], [-0.03, -0.0, 25.72], [-9.57, -2.81, 27.38], [-11.61, -1.21, 28.52], [-0.0, 5.54, 7.16], [-2.4, 6.92, 7.73], [-2.39, 4.16, 9.86], [-0.0, 5.54, 11.89], [-2.4, 6.92, 12.85], [-0.0, 5.54, 14.84], [-2.4, 6.92, 15.8], [-2.4, 4.15, 17.81], [-0.0, 5.54, 19.83], [-2.4, 6.92, 20.79], [-0.0, 5.54, 22.78], [-2.4, 6.92, 23.74], [-2.41, 4.14, 25.83], [-0.22, 5.67, 27.86], [-2.77, 6.99, 28.92], [-5.68, 5.31, 52.54], [-4.4, 3.23, 53.32], [-3.16, 3.23, 51.02], [-1.57, 5.31, 50.8], [-6.1, 5.3, 48.61], [-4.51, 3.22, 48.71], [-3.16, 3.22, 46.45], [-1.57, 5.29, 46.45], [-6.15, 5.29, 44.22], [-4.57, 3.22, 44.22], [-3.16, 3.22, 42.0], [-1.57, 5.29, 42.0], [-6.15, 5.29, 39.78], [-4.57, 3.22, 39.78], [-3.16, 3.22, 37.56], [-1.57, 5.29, 37.56], [-6.28, 5.29, 35.25], [-4.66, 3.23, 35.41], [-3.05, 3.23, 33.37], [-1.59, 5.35, 33.11], [-5.69, 5.33, 30.81], [-4.6, 3.03, 31.24], [-11.68, 1.16, 52.54], [-10.39, -0.92, 53.32], [-9.16, -0.92, 51.02], [-7.57, 1.16, 50.8], [-0.11, 5.3, 48.61], [-10.51, -0.93, 48.71], [-9.15, -0.94, 46.45], [-7.56, 1.14, 46.45], [-0.16, 5.29, 44.22], [-10.56, -0.94, 44.22], [-9.15, -0.94, 42.0], [-7.56, 1.14, 42.0], [-0.16, 5.29, 39.78], [-10.56, -0.94, 39.78], [-9.15, -0.94, 37.56], [-7.56, 1.14, 37.56], [-0.16, 5.32, 35.32], [-10.56, -0.92, 35.35], [-9.25, -1.04, 33.09], [-7.68, 1.07, 33.06], [-0.16, 5.4, 30.87], [-10.79, -0.99, 30.95], [-5.68, 1.16, 52.54], [-4.4, -0.92, 53.32], [-3.16, -0.92, 51.02], [-1.57, 1.16, 50.8], [-6.1, 1.15, 48.61], [-4.51, -0.93, 48.71], [-3.16, -0.94, 46.45], [-1.57, 1.14, 46.45], [-6.15, 1.14, 44.22], [-4.57, -0.94, 44.22], [-3.16, -0.94, 42.0], [-1.57, 1.14, 42.0], [-6.15, 1.14, 39.78], [-4.57, -0.94, 39.78], [-3.16, -0.94, 37.56], [-1.57, 1.14, 37.56], [-6.25, 1.16, 35.28], [-4.69, -0.94, 35.44], [-3.17, -0.89, 33.37], [-1.54, 1.13, 33.22], [-6.32, 1.0, 30.83], [-4.29, -0.79, 31.01], [-11.68, -3.0, 52.54], [-10.39, 3.23, 53.32], [-9.16, 3.23, 51.02], [-7.57, 5.31, 50.8], [-0.11, 1.15, 48.61], [-10.51, 3.22, 48.71], [-9.15, 3.22, 46.45], [-7.56, 5.29, 46.45], [-0.16, 1.14, 44.22], [-10.56, 3.22, 44.22], [-9.15, 3.22, 42.0], [-7.56, 5.29, 42.0], [-0.16, 1.14, 39.78], [-10.56, 3.22, 39.78], [-9.15, 3.22, 37.56], [-7.56, 5.29, 37.56], [-0.08, 1.12, 35.4], [-10.49, 3.2, 35.32], [-9.08, 3.29, 33.1], [-7.47, 5.35, 32.88], [-0.64, 1.14, 30.75], [-10.68, 3.42, 31.03]], "relaxed_positions_A": [[-7.2, 1.39, 7.16], [-9.59, 2.77, 7.73], [-9.59, 0.0, 9.86], [-7.19, 1.38, 11.89], [-9.59, 2.77, 12.85], [-7.19, 1.38, 14.84], [-9.59, 2.77, 15.8], [-9.59, 0.0, 17.81], [-7.19, 1.38, 19.83], [-9.59, 2.77, 20.79], [-7.19, 1.38, 22.78], [-9.59, 2.77, 23.74], [-9.61, 0.05, 25.72], [-7.2, 1.43, 28.05], [-9.72, 2.94, 28.74], [-2.4, 1.39, 7.16], [-4.8, 2.77, 7.73], [-4.79, 0.0, 9.86], [-2.4, 1.38, 11.89], [-4.8, 2.77, 12.85], [-2.4, 1.38, 14.84], [-4.8, 2.77, 15.8], [-4.8, 0.0, 17.81], [-2.4, 1.38, 19.83], [-4.8, 2.77, 20.79], [-2.4, 1.38, 22.78], [-4.8, 2.77, 23.74], [-4.78, 0.01, 25.8], [-2.11, 1.38, 28.05], [-4.52, 2.79, 28.73], [-4.8, 5.54, 7.16], [-7.19, -1.38, 7.73], [-7.19, 4.16, 9.86], [-4.8, 5.54, 11.89], [-7.19, -1.38, 12.85], [-4.8, 5.54, 14.84], [-7.19, -1.38, 15.8], [-7.19, 4.15, 17.81], [-4.8, 5.54, 19.83], [-7.19, -1.38, 20.79], [-4.8, 5.54, 22.78], [-7.19, -1.38, 23.74], [-7.18, 4.09, 25.68], [-4.94, 5.5, 27.73], [-7.36, -1.41, 28.39], [-9.59, -2.77, 7.16], [-0.0, 2.77, 7.73], [-11.99, -4.15, 9.86], [-9.59, -2.77, 11.89], [0.0, 2.77, 12.85], [-9.59, -2.77, 14.84], [0.0, 2.77, 15.8], [0.0, 0.0, 17.81], [-9.59, -2.77, 19.83], [0.0, 2.77, 20.79], [-9.59, -2.77, 22.78], [0.0, 2.77, 23.74], [-0.03, 0.0, 25.72], [-9.55, -2.81, 27.41], [-11.59, -1.21, 28.52], [-0.0, 5.54, 7.16], [-2.4, 6.92, 7.73], [-2.39, 4.16, 9.86], [0.0, 5.54, 11.89], [-2.4, 6.92, 12.85], [0.0, 5.54, 14.84], [-2.4, 6.92, 15.8], [-2.4, 4.15, 17.81], [0.0, 5.54, 19.83], [-2.4, 6.92, 20.79], [0.0, 5.54, 22.78], [-2.4, 6.92, 23.74], [-2.39, 4.14, 25.8], [-0.22, 5.66, 27.85], [-2.75, 6.99, 28.92], [-5.68, 5.32, 52.55], [-4.4, 3.24, 53.34], [-3.16, 3.24, 51.04], [-1.57, 5.32, 50.81], [-6.1, 5.3, 48.62], [-4.51, 3.23, 48.72], [-3.16, 3.22, 46.46], [-1.57, 5.3, 46.46], [-6.15, 5.3, 44.24], [-4.57, 3.22, 44.24], [-3.16, 3.22, 42.02], [-1.57, 5.3, 42.02], [-6.15, 5.3, 39.8], [-4.57, 3.22, 39.79], [-3.16, 3.22, 37.57], [-1.57, 5.3, 37.57], [-6.28, 5.3, 35.26], [-4.66, 3.23, 35.42], [-3.06, 3.22, 33.37], [-1.59, 5.35, 33.12], [-5.68, 5.34, 30.82], [-4.6, 3.04, 31.23], [-11.68, 1.16, 52.55], [-10.39, -0.92, 53.34], [-9.16, -0.92, 51.04], [-7.57, 1.16, 50.81], [-0.11, 5.3, 48.62], [-10.51, -0.92, 48.72], [-9.15, -0.93, 46.46], [-7.56, 1.15, 46.46], [-0.16, 5.3, 44.24], [-10.56, -0.93, 44.24], [-9.15, -0.93, 42.02], [-7.56, 1.15, 42.02], [-0.16, 5.3, 39.8], [-10.56, -0.93, 39.79], [-9.15, -0.93, 37.57], [-7.56, 1.15, 37.57], [-0.16, 5.32, 35.32], [-10.56, -0.91, 35.37], [-9.26, -1.05, 33.1], [-7.69, 1.07, 33.06], [-0.13, 5.39, 30.88], [-10.79, -1.0, 30.96], [-5.68, 1.16, 52.55], [-4.4, -0.92, 53.34], [-3.16, -0.92, 51.04], [-1.57, 1.16, 50.81], [-6.1, 1.15, 48.62], [-4.51, -0.92, 48.72], [-3.16, -0.93, 46.46], [-1.57, 1.15, 46.46], [-6.15, 1.14, 44.24], [-4.57, -0.93, 44.24], [-3.16, -0.93, 42.02], [-1.57, 1.15, 42.02], [-6.15, 1.14, 39.8], [-4.57, -0.93, 39.79], [-3.16, -0.93, 37.57], [-1.57, 1.15, 37.57], [-6.25, 1.16, 35.28], [-4.69, -0.93, 35.46], [-3.19, -0.89, 33.36], [-1.54, 1.13, 33.24], [-6.31, 1.03, 30.83], [-4.3, -0.77, 31.0], [-11.68, -2.99, 52.55], [-10.39, 3.24, 53.34], [-9.16, 3.24, 51.04], [-7.57, 5.32, 50.81], [-0.11, 1.15, 48.62], [-10.51, 3.23, 48.72], [-9.15, 3.22, 46.46], [-7.56, 5.3, 46.46], [-0.16, 1.14, 44.24], [-10.56, 3.22, 44.24], [-9.15, 3.22, 42.02], [-7.56, 5.3, 42.02], [-0.16, 1.14, 39.8], [-10.56, 3.22, 39.79], [-9.15, 3.22, 37.57], [-7.56, 5.3, 37.57], [-0.08, 1.12, 35.41], [-10.49, 3.2, 35.33], [-9.08, 3.29, 33.1], [-7.47, 5.35, 32.89], [-0.64, 1.15, 30.76], [-10.69, 3.43, 31.05]], "largest_force_eV_per_A": 0.024}, "notes_on_the_results": {"warnings": ["The gap is broken only by edges that were corrected afterwards, with no charge allowed to follow.", "The comparison with measurements had no search of the whole zone, and took every spin–orbit shift from r²SCAN, so it doesn't test how the edges of SrMg₂Bi₂ are found here."]}, "run_times": ["structure search with the learned potential PET-MAD and D3 (163 atoms): 194 s on 16 vCPUs (Intel Xeon).", "r²SCAN+rVV10 potentials and edges of a bulk crystal in our DFT code, 2 runs (2 to 5 atoms): 5 to 6 s each on 16 vCPUs (AMD EPYC, Intel Xeon).", "HSE06 band edges of a bulk crystal in our DFT code, 2 runs (2 to 5 atoms): 10 to 11 s each on 16 vCPUs (AMD EPYC, Intel Xeon).", "r²SCAN+rVV10 relaxation of a slab in our DFT code, 3 runs (75 to 163 atoms): 60 to 748 s each on 16 vCPUs (AMD EPYC, Intel Xeon).", "r²SCAN+rVV10 single point of a slab in our DFT code, 3 runs (75 to 163 atoms): 145 to 398 s each on 16 vCPUs (Intel Xeon).", "HSE06 band edges of SrMg₂Bi₂, at listed points and over the zone, in our DFT code (5 atoms): 22 s on 16 vCPUs (Intel Xeon).", "HSE06 band edges of SrMg₂Bi₂ over the zone, without and with spin–orbit coupling, each started from r²SCAN, in our DFT code (5 atoms): 219 s on 16 vCPUs (Intel Xeon).", "HSE06 band edges of CdSe, at listed points and over the zone, in our DFT code (2 atoms): 10 s on 16 vCPUs (AMD EPYC)."]}